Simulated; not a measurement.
{"formula": "Gd3BiO7", "space_group": "P-1", "property": "surface energy and band edges", "of": {"face": "(0 0 1)", "terminations": ["half a plane of O, with Bi at 0.29 Å, half a plane of O at 0.64 Å and Gd at 1.16 Å beneath it as cut", "half a plane of O, with half a plane of O at 0.64 Å and Gd at 1.16 Å beneath it as cut"]}, "method": {"name": "r²SCAN on a slab", "program": "dft"}, "notes": ["The cut isn't flat, but goes round some atoms.", "The cut breaks 18.7 Gd–O (2.35 to 2.81 Å) and 7.0 Bi–O (2.06 to 2.14 Å) bonds per nm², for the two new faces together.", "The slab's two sides differ, so its energy and stress are their means, and any pair of numbers is in the order of the terminations.", "The slab is bare and stoichiometric. A learned potential (PET-OMat, with Tb for Gd) chose its cut.", "The values leave out spin–orbit coupling.", "The remaining notes are on the crystal's structure and ground state.", "The gap in r²SCAN is typically 20 to 30% too narrow, by our tests.", "r²SCAN can choose the wrong magnetic order, or give one to a crystal that really has none."], "caution": "Some of these results are doubtful; see the notes after them.", "structure": {"cell": {"a": 6.574, "b": 6.568, "c": 7.737, "alpha": 73.08, "beta": 89.76, "gamma": 81.45}, "sites": [["Gd", "2i", 0.2626, 0.4791, 0.3855], ["Gd", "2i", 0.269, 0.4638, 0.8825], ["Gd", "2i", 0.4616, 0.9953, 0.252], ["Bi", "1a", 0, 0, 0], ["Bi", "1b", 0, 0, 0.5], ["O", "2i", 0.0691, 0.6571, 0.619], ["O", "2i", 0.0745, 0.6729, 0.0391], ["O", "2i", 0.1161, 0.9063, 0.2742], ["O", "2i", 0.294, 0.0714, 0.514], ["O", "2i", 0.2974, 0.0744, 0.9522], ["O", "2i", 0.4427, 0.3541, 0.1672], ["O", "2i", 0.4532, 0.3631, 0.6545]], "relaxed_in": "r²SCAN", "starting_structure": "a guess, made by putting other elements into another crystal's structure, and relaxing or resizing it with learned potentials", "slab": {"atoms": 66, "thickness_A": 22.2, "surface_cell": {"a": 6.57, "b": 6.57, "gamma": 98.6}}}, "values": {"mean_surface_energy_J_per_m2": null, "ionisation_energy_eV": null, "electron_affinity_eV": null}, "ground_state": {"method": "r²SCAN", "program": "dft", "energy_above_hull_meV_per_atom": 0, "magnetic_order": "antiferromagnetic", "kind_of_order_is_decided_in_this_method": false}, "notes_on_the_results": {"notes": ["Those differ slightly, which adds to the error of any difference between the runs, and can by itself fail a check.", "As cut, the slab has an electric field inside, from a polar cut or from charge that passes between its sides, and it wasn't relaxed. Another termination of this face needn't have one. Such a field tilts a slab's levels, and makes its energy depend on its thickness. So its figures are unreliable, and none is given as a value.", "The remaining notes are on the crystal's structure and ground state.", "An estimate puts this formula's other structure higher. It rests on a stored DFT result in the DFT code's r²SCAN+rVV10, shifted by a fit to the scale of the DFT code's r²SCAN. Only the shift depends on a structure that a learned potential relaxed.", "The magnetic order is undecided, since the lowest states are too close to rank with confidence."], "on_the_method": {"known_error": "None applies, since it gives no value."}}, "run_times": {"this_property": ["The learned potential PET-OMat, first guess at the structure, which DFT may not use (22 atoms): 9 s on 4 vCPUs (AMD EPYC).", "The learned potential PET-OMat, screening and relaxations of candidate slabs, 4 runs: from 2.8 min (at most 96 atoms, 1 face) to 9.5 min (at most 96 atoms, 15 faces) on 16 vCPUs, summing to 21 min.", "r²SCAN relaxation in a fixed cell, 6 runs (spin-polarised, cell with vacuum): from 1.8 min (44 atoms, 9 k-points, 6 steps) to 7.3 min (132 atoms, 4 k-points, 10 steps) on 16 vCPUs (AMD EPYC), summing to 30 min.", "r²SCAN single point, 17 runs (spin-polarised): from 26 s (22 atoms, 48 k-points) to 7.6 min (66 atoms, 16 k-points, cell with vacuum) on 16 vCPUs (AMD EPYC), summing to 44 min.", "r²SCAN single point (66 atoms, 81 k-points, spin-polarised, cell with vacuum): 16 min on 32 vCPUs (AMD EPYC).", "r²SCAN single point with band energies, 4 runs (spin-polarised): from 16 s (22 atoms, 24 k-points, bands at 1 k-point) to 13 min (132 atoms, 9 k-points, bands at 17 k-points, cell with vacuum) on 16 vCPUs (AMD EPYC), summing to 32 min.", "HSE06 single point with band energies (22 atoms, 24 k-points, bands at 1 k-point, spin-polarised): 74 s on 16 vCPUs (AMD EPYC).", "HSE06 single point (88 atoms, 2 k-points, spin-polarised, cell with vacuum): 73 min on 32 vCPUs (AMD EPYC).", "HSE06 single point (44 atoms, 9 k-points, spin-polarised, cell with vacuum): 81 min on 16 vCPUs (AMD EPYC).", "HSE06 single point (88 atoms, 4 k-points, spin-polarised, cell with vacuum): 9.7 min on 16 vCPUs (AMD EPYC).", "Together these used 106 vCPU-hours.", "These runs were for 4 cuts of its faces together."]}}